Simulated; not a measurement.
{"property": "how strain changes a point defect's energies", "host": "wurtzite GaN", "formula": "GaN", "defect": "Fe on a site of Ga paired with P on a site of N", "symbol": "Fe_Ga–P_N", "method": "Plane-wave PAW DFT, in a supercell of 300 sites with one k-point at Γ, Gaussian smearing of 0.01 eV and no symmetry, at 0 K and without vibrations, dispersion or spin–orbit coupling. Each charge starts from its own lowest site, structure and spin, which a search of many sites, rebonded shapes and random moves had found in r²SCAN and HSE06, without strain and with an older build. HSE06 relaxed the atoms to 0.005 eV/Å without strain, and to 0.01 at each strain of the series. DD-r²SCAN and r²SCAN each moved the atoms again, without strain. Each method has its own lattice and elastic constants, and its cutoff's middle is 510 eV in HSE06, 570 eV in DD-r²SCAN and 570 eV in r²SCAN. DD-r²SCAN is a dielectric-dependent global hybrid on r²SCAN, whose 18.4% of exact exchange is the inverse of r²SCAN's optical permittivity. G₀W₀ gives only the slope of the host's gap, on r²SCAN's orbitals and lattice and among 6×6×2 k-points, and warned that its gap or screening isn't converged. Each relaxed cell was searched for lower electronic states, with an open shell's net spin held. A strained one starts from the unstrained structure and magnetic order, so another form may come lower under strain. Dipoles come from the stress less the perfect supercell's, averaged over the defect's own symmetry. Charged formation energies have Kumagai and Oba's correction, with r²SCAN's static permittivity and its slope in the strain. Their dipoles take the band edge's own slope, in place of the program's estimated offset.", "known_error": "Against measurements, and as a share of their mean size, HSE06 missed the volumes of 12 dopants in Si, Ge, GaAs and diamond by 20% on average, the pressure shifts of 16 levels in Si, Ge, GaAs and InP by 19%, and the traceless dipoles of 6 defects in Si and diamond by 26%, with every clear sign right. Most of those levels' shifts are largely the band's own. No other host was checked, and so no oxide or nitride.", "definitions": "Strain and stress are positive in tension. The conventional cell's a lies along x and its b in the plane of x and y, and tensors are listed as xx, yy, zz, yz, xz and xy. The elastic dipole is minus the formation energy's slope in the strain, with the atoms' chemical potentials fixed. The relaxation volume is that energy's slope in the pressure, where 1 Å³ is 6.24 meV/GPa. It's the crystal's change of volume at a fixed number of sites. An atom's listed neighbours are only its nearest, and may leave out bonds that are over about a tenth longer. A charged defect's values depend on where its electrons go, and have the Fermi level tied to the valence band's top unless they name the conduction band. Where a strain splits either edge, dipoles and slopes take its mean, while the series takes the highest valence state and the lowest conduction one. Under biaxial strain the crystal is a film on the named plane with a free face, and under uniaxial stress a bar along the named direction with free sides, both by linear elasticity. Slopes are for the printed orientation under each equivalent plane or direction. The series takes at each sign the one that lowers the energy most, as if the defect could turn. Each charge is oriented and turned by itself, so the difference of two charges' printed slopes needn't be a level's. The values hold only for the printed form and its copies under the host's symmetry. Any form on an unlike site or along an unlike bond (basal instead of along c, or the reverse) wasn't strained, though it can lie close in energy and have slopes of the other sign.", "notes": [], "host_crystal": {"space_group": "P6_3mc", "a_b_c_Å": {"HSE06": [3.185, 3.185, 5.178], "DD-r²SCAN": [3.171, 3.171, 5.157], "r²SCAN": [3.184, 3.184, 5.184]}, "volume_per_atom_Å3": {"HSE06": 11.37, "DD-r²SCAN": 11.23, "r²SCAN": 11.38}, "bulk_modulus_GPa": {"HSE06": 199, "DD-r²SCAN": 209, "r²SCAN": 196}, "elastic_constants_in_HSE06_GPa": {"C11": 368, "C12": 134, "C13": 96, "C33": 402, "C44": 101, "C66": 117}, "band_gap_eV": {"HSE06": 3.22, "DD-r²SCAN": 3.81, "r²SCAN": 2.37}, "gap_under_pressure_meV_per_GPa": {"HSE06": 38.6, "DD-r²SCAN": 37.6, "r²SCAN": 35.7, "G₀W₀": 46.2}, "dipole_to_add_per_unit_charge_for_the_conduction_band_in_HSE06_eV": [5.9, 5.9, 11.2, 0.0, 0.0, 0.0]}, "states": [{"charge": 1, "net_spin_μB": 4, "structure_in_HSE06": {"point_group_within_0.04_Å": "3m", "in_words": "One Fe has 3 N at 1.91 Å and 1 P at 2.22 Å, and lies 0.43 Å from a site of Ga, which in the perfect crystal has 4 neighbours at a mean 1.95 Å. One P has 1 Fe at 2.22 Å and 3 Ga at 2.26 Å, and lies 0.17 Å from a site of N, which in the perfect crystal has 4 neighbours at a mean 1.95 Å. The largest moments, in μB, are 3.54 on Fe, -0.15 on P, 0.13 on N and 0.13 on N.", "nearest_atoms_Å": ["Fe 0.00 0.00 -1.11", "P 0.00 0.00 1.11", "N 1.64 -0.95 -1.34", "N 0.00 1.89 -1.34", "N -1.64 -0.95 -1.34", "Ga 1.82 -1.05 1.96", "Ga 0.00 2.10 1.96", "Ga -1.82 -1.05 1.96"]}, "Bader_charges_and_volumes_in_HSE06": "Fe +1.37 e and 9.4 Å³; P -0.80 e and 20.3 Å³; the perfect host's Ga +1.69 e and 9.1 Å³; the perfect host's N -1.69 e and 13.7 Å³", "elastic_dipole_eV": {"HSE06": [20.5, 20.5, 7.9, 0.0, 0.0, 0.0], "DD-r²SCAN": [21.7, 21.7, 8.5, 0.0, 0.0, 0.0], "r²SCAN": [19.9, 19.9, 8.0, 0.0, 0.0, 0.0]}, "relaxation_volume_Å3": {"HSE06": 13.1, "DD-r²SCAN": 13.2, "r²SCAN": 13.0}, "relaxation_volume_with_the_Fermi_level_at_the_conduction_band_Å3": {"HSE06": 19.3, "DD-r²SCAN": 19.3, "r²SCAN": 18.7}, "slopes_of_the_formation_energy": {"meV_per_%_of_biaxial_strain": {"(0 0 1)": {"HSE06": -372, "DD-r²SCAN": -392, "r²SCAN": -360}}, "meV_per_%_of_strain_under_uniaxial_stress": {"[1 0 0], [1 1 0], [0 1 0]": {"HSE06": -126, "DD-r²SCAN": -132, "r²SCAN": -122}}}}, {"charge": 0, "net_spin_μB": 5, "structure_in_HSE06": {"point_group_within_0.04_Å": "3m", "in_words": "One Fe has 3 N at 1.95 Å and 1 P at 2.25 Å, and lies 0.40 Å from a site of Ga, which in the perfect crystal has 4 neighbours at a mean 1.95 Å. One P has 3 Ga at 2.21 Å and 1 Fe at 2.25 Å, and lies on a site of N, which in the perfect crystal has 4 neighbours at a mean 1.95 Å. The largest moments, in μB, are 3.92 on Fe, 0.18 on P, 0.16 on N and 0.16 on N.", "nearest_atoms_Å": ["Fe 0.00 0.00 -1.12", "P 0.00 0.00 1.12", "N 1.67 -0.96 -1.44", "N 0.00 1.92 -1.44", "N -1.67 -0.96 -1.44", "Ga 1.78 -1.03 1.94", "Ga 0.00 2.06 1.94", "Ga -1.78 -1.03 1.94"]}, "Bader_charges_and_volumes_in_HSE06": "Fe +1.44 e and 9.5 Å³; P -1.10 e and 20.9 Å³", "elastic_dipole_eV": {"HSE06": [19.0, 19.0, 16.7, 0.0, 0.0, 0.0], "DD-r²SCAN": [20.0, 20.0, 17.5, 0.0, 0.0, 0.0], "r²SCAN": [18.4, 18.4, 16.4, 0.0, 0.0, 0.0]}, "relaxation_volume_Å3": {"HSE06": 14.7, "DD-r²SCAN": 14.7, "r²SCAN": 14.5}, "slopes_of_the_formation_energy": {"meV_per_%_of_biaxial_strain": {"(0 0 1)": {"HSE06": -300, "DD-r²SCAN": -315, "r²SCAN": -290}}, "meV_per_%_of_strain_under_uniaxial_stress": {"[1 0 0], [1 1 0], [0 1 0]": {"HSE06": -102, "DD-r²SCAN": -106, "r²SCAN": -98}}}}, {"charge": -1, "net_spin_μB": 4, "structure_in_HSE06": {"point_group_within_0.04_Å": "m", "in_words": "One Fe has 3 N at 1.99 to 2.08 Å and 1 P at 2.25 Å, and lies 0.46 Å from a site of Ga, which in the perfect crystal has 4 neighbours at a mean 1.95 Å. One P has 3 Ga at 2.20 Å and 1 Fe at 2.25 Å, and lies 0.15 Å from a site of N, which in the perfect crystal has 4 neighbours at a mean 1.95 Å. The largest moments, in μB, are 3.43 on Fe.", "nearest_atoms_Å": ["Fe 0.00 -0.04 -1.12", "P 0.00 0.04 1.12", "N 1.74 -0.95 -1.42", "N -1.74 -0.95 -1.42", "N 0.00 2.01 -1.41", "Ga 1.75 -0.97 1.98", "Ga 0.00 2.07 1.98", "Ga -1.75 -0.97 1.98"]}, "Bader_charges_and_volumes_in_HSE06": "Fe +1.13 e and 10.5 Å³; P -1.11 e and 20.8 Å³", "elastic_dipole_eV": {"HSE06": [20.3, 19.2, 20.2, 0.2, 0.0, 0.0], "DD-r²SCAN": [21.2, 20.0, 21.1, 0.2, 0.0, 0.0], "r²SCAN": [18.8, 17.7, 19.6, 0.2, 0.0, 0.0]}, "relaxation_volume_Å3": {"HSE06": 16.0, "DD-r²SCAN": 15.9, "r²SCAN": 15.3}, "relaxation_volume_with_the_Fermi_level_at_the_conduction_band_Å3": {"HSE06": 9.8, "DD-r²SCAN": 9.9, "r²SCAN": 9.5}, "slopes_of_the_formation_energy": {"meV_per_%_of_biaxial_strain": {"(0 0 1)": {"HSE06": -298, "DD-r²SCAN": -310, "r²SCAN": -273}}, "meV_per_%_of_strain_under_uniaxial_stress": {"[1 0 0]": {"HSE06": -108, "DD-r²SCAN": -112, "r²SCAN": -99}, "[1 1 0], [0 1 0]": {"HSE06": -98, "DD-r²SCAN": -100, "r²SCAN": -89}}}}], "levels": [{"transition": "(+1/0)", "above_the_valence_band_eV": {"HSE06": 0.94, "DD-r²SCAN": 1.12, "r²SCAN": 0.76}, "growth_of_its_distance_from_the_valence_band_meV_per_GPa": {"HSE06": 10, "DD-r²SCAN": 9, "r²SCAN": 9}, "growth_of_its_distance_from_the_conduction_band_meV_per_GPa": {"HSE06": 29, "DD-r²SCAN": 28, "r²SCAN": 26}}, {"transition": "(0/-1)", "above_the_valence_band_eV": {"HSE06": 2.61, "DD-r²SCAN": 2.96, "r²SCAN": 2.28}, "growth_of_its_distance_from_the_valence_band_meV_per_GPa": {"HSE06": 8, "DD-r²SCAN": 8, "r²SCAN": 5}, "growth_of_its_distance_from_the_conduction_band_meV_per_GPa": {"HSE06": 30, "DD-r²SCAN": 30, "r²SCAN": 31}}], "agreement_of_the_methods": "Each of the defect's volumes and slopes has 3 methods. Of the 16 that aren't close to zero, they agree on every sign, and their range is a median 8% of the largest size. They agree on the order of the charges' volumes.", "series_in_HSE06": {"hydrostatic_pressure": {"volume_change_%": [-1.5, 0.0, 1.5], "pressure_GPa": [3.09, 0.0, -2.88], "band_gap_eV": [3.341, 3.225, 3.11], "charge_+1": {"change_in_formation_energy_meV": [246, 0, -241], "the_same_at_the_conduction_band_meV": [362, 0, -356], "mean_distance_from_Fe_to_its_3_nearest_N_Å": [1.899, 1.907, 1.915], "mean_distance_from_P_to_its_1_nearest_Fe_Å": [2.204, 2.217, 2.231]}, "charge_0": {"change_in_formation_energy_meV": [277, 0, -270], "mean_distance_from_Fe_to_its_3_nearest_N_Å": [1.94, 1.949, 1.958], "mean_distance_from_P_to_its_3_nearest_Ga_Å": [2.205, 2.215, 2.224]}, "charge_-1": {"change_in_formation_energy_meV": [302, 0, -296], "mean_distance_from_Fe_to_its_3_nearest_N_Å": [2.006, 2.017, 2.028], "mean_distance_from_P_to_its_3_nearest_Ga_Å": [2.189, 2.198, 2.206]}, "(+1/0)_above_the_valence_band_eV": [0.976, 0.945, 0.916], "(0/-1)_above_the_valence_band_eV": [2.637, 2.612, 2.586]}, "biaxial_strain_on_(0 0 1)": {"strain_%": [-2.0, -1.0, 0.0, 1.0, 2.0], "stress_GPa": [-9.77, -4.71, 0.0, 4.37, 8.4], "volume_change_per_unit_strain": 1.52, "band_gap_eV": [3.321, 3.282, 3.225, 3.094, 2.944], "rise_of_the_valence_top_beyond_its_mean_slope_meV": [15, 4, 0, 62, 137], "charge_+1": {"change_in_formation_energy_meV": [766, 378, 0, -307, -594], "the_same_at_the_conduction_band_meV": [862, 435, 0, -438, -875], "mean_distance_from_Fe_to_its_3_nearest_N_Å": [1.88, 1.893, 1.907, 1.922, 1.937], "mean_distance_from_P_to_its_1_nearest_Fe_Å": [2.185, 2.202, 2.217, 2.231, 2.245]}, "charge_0": {"change_in_formation_energy_meV": [604, 301, 0, -298, -591], "mean_distance_from_Fe_to_its_3_nearest_N_Å": [1.921, 1.935, 1.949, 1.964, 1.98], "mean_distance_from_P_to_its_3_nearest_Ga_Å": [2.194, 2.204, 2.215, 2.226, 2.238]}, "charge_-1": {"change_in_formation_energy_meV": [578, 294, 0, -360, -731], "mean_distance_from_Fe_to_its_3_nearest_N_Å": [1.982, 1.999, 2.017, 2.036, 2.056], "mean_distance_from_P_to_its_3_nearest_Ga_Å": [2.178, 2.188, 2.198, 2.208, 2.22]}, "(+1/0)_above_the_valence_band_eV": [0.783, 0.869, 0.945, 0.954, 0.947], "(0/-1)_above_the_valence_band_eV": [2.586, 2.605, 2.612, 2.551, 2.473]}, "uniaxial_stress_along_[1 0 0]_unless_another_is_named": {"strain_%": [-1.0, 0.0, 1.0], "stress_GPa": [-3.15, 0.0, 3.02], "volume_change_per_unit_strain": 0.52, "band_gap_eV": [3.206, 3.225, 3.166], "rise_of_the_valence_top_beyond_its_mean_slope_meV": [39, 0, 36], "charge_+1": {"change_in_formation_energy_meV": [163, 0, -92], "the_same_at_the_conduction_band_meV": [144, 0, -151], "mean_distance_from_Fe_to_its_3_nearest_N_Å": [1.902, 1.907, 1.912], "mean_distance_from_P_to_its_1_nearest_Fe_Å": [2.212, 2.217, 2.222]}, "charge_0": {"change_in_formation_energy_meV": [100, 0, -103], "mean_distance_from_Fe_to_its_3_nearest_N_Å": [1.944, 1.949, 1.954], "mean_distance_from_P_to_its_3_nearest_Ga_Å": [2.211, 2.215, 2.219]}, "charge_-1": {"direction": ["[1 1 0]", null, "[1 0 0]"], "change_in_formation_energy_meV": [55, 0, -145], "mean_distance_from_Fe_to_its_3_nearest_N_Å": [2.011, 2.017, 2.023], "mean_distance_from_P_to_its_3_nearest_Ga_Å": [2.194, 2.198, 2.201]}, "(+1/0)_above_the_valence_band_eV": [0.882, 0.945, 0.934], "(0/-1)_above_the_valence_band_eV": [2.567, 2.612, 2.57]}}, "run_times": ["HSE06 relaxation and search for lower states of the perfect supercell, in the DFT code (300 atoms): 44 s on one H100.", "HSE06 relaxation and search for lower states, in the DFT code, 3 runs (300 atoms): 48 to 111 s each on one H100.", "HSE06 relaxations and searches for lower states under strain of the perfect supercell, in the DFT code, 4 runs (300 atoms): 83 to 145 s each on one H200.", "HSE06 relaxations and searches for lower states under strain, in the DFT code, 3 runs (300 atoms): 316 to 661 s each on one H100.", "DD-r²SCAN relaxation and search for lower states of the perfect supercell, in the DFT code (300 atoms): 58 s on one H200.", "DD-r²SCAN relaxation and search for lower states, in the DFT code, 3 runs (300 atoms): 64 to 116 s each on one H100.", "r²SCAN relaxation and search for lower states of the perfect supercell, in the DFT code (300 atoms): 103 s on 32 vCPUs (AMD EPYC).", "r²SCAN relaxation and search for lower states, in the DFT code, 3 runs (300 atoms): 387 to 518 s each on 32 vCPUs (Intel Xeon 6975P-C, Intel Xeon Platinum 8259CL)."]}